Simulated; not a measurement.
{"property": "how strain changes a point defect's energies", "host": "zinc-blende BAs", "formula": "BAs", "defect": "As on a site of B paired with C on a site of As", "symbol": "As_B–C_As", "method": "Plane-wave PAW DFT, in a supercell of 256 sites with one k-point away from Γ, Gaussian smearing of 0.01 eV and no symmetry, at 0 K and without vibrations, dispersion or spin–orbit coupling. Each charge starts from its own lowest site, structure and spin, which a search of many sites, rebonded shapes and random moves had found in r²SCAN and HSE06, without strain and with an older build. HSE06 relaxed the atoms to 0.005 eV/Å without strain, and to 0.01 at each strain of the series. DD-r²SCAN and r²SCAN each moved the atoms again, without strain. Each method has its own lattice and elastic constants, and its cutoff's middle is 390 eV in HSE06, 450 eV in DD-r²SCAN and 450 eV in r²SCAN. DD-r²SCAN is a dielectric-dependent global hybrid on r²SCAN, whose 10.7% of exact exchange is the inverse of r²SCAN's optical permittivity. G₀W₀ gives only the slope of the host's gap, on r²SCAN's orbitals and lattice and among 6×6×6 k-points. Each relaxed cell was searched for lower electronic states. A strained one starts from the unstrained structure and magnetic order, so another form may come lower under strain. Dipoles come from the stress less the perfect supercell's, averaged over the defect's own symmetry. Charged formation energies have Kumagai and Oba's correction, with r²SCAN's static permittivity and its slope in the strain. Their dipoles take the band edge's own slope, in place of the program's estimated offset.", "known_error": "Against measurements, and as a share of their mean size, HSE06 missed the volumes of 12 dopants in Si, Ge, GaAs and diamond by 20% on average, the pressure shifts of 16 levels in Si, Ge, GaAs and InP by 19%, and the traceless dipoles of 6 defects in Si and diamond by 26%, with every clear sign right. Most of those levels' shifts are largely the band's own. No other host was checked, and so no oxide or nitride.", "definitions": "Strain and stress are positive in tension. The conventional cell's a lies along x and its b in the plane of x and y, and tensors are listed as xx, yy, zz, yz, xz and xy. The elastic dipole is minus the formation energy's slope in the strain, with the atoms' chemical potentials fixed. The relaxation volume is that energy's slope in the pressure, where 1 Å³ is 6.24 meV/GPa. It's the crystal's change of volume at a fixed number of sites. An atom's listed neighbours are only its nearest, and may leave out bonds that are over about a tenth longer. A charged defect's values depend on where its electrons go, and have the Fermi level tied to the valence band's top unless they name the conduction band. Where a strain splits either edge, dipoles and slopes take its mean, while the series takes the highest valence state and the lowest conduction one. Under biaxial strain the crystal is a film on the named plane with a free face, and under uniaxial stress a bar along the named direction with free sides, both by linear elasticity. Slopes are for the printed orientation under each equivalent plane or direction. The series takes at each sign the one that lowers the energy most, as if the defect could turn.", "notes": ["By the search it can also take the charge 0 and +1, at which it wasn't strained."], "host_crystal": {"space_group": "F-43m", "a_b_c_Å": {"HSE06": [4.771, 4.771, 4.771], "DD-r²SCAN": [4.773, 4.773, 4.773], "r²SCAN": [4.785, 4.785, 4.785]}, "volume_per_atom_Å3": {"HSE06": 13.58, "DD-r²SCAN": 13.6, "r²SCAN": 13.69}, "bulk_modulus_GPa": {"HSE06": 146, "DD-r²SCAN": 145, "r²SCAN": 140}, "elastic_constants_in_HSE06_GPa": {"C11": 296, "C12": 71, "C44": 160}, "band_gap_eV": {"HSE06": 1.82, "DD-r²SCAN": 1.87, "r²SCAN": 1.38}, "gap_under_pressure_meV_per_GPa": {"HSE06": -6.7, "DD-r²SCAN": -6.5, "r²SCAN": -7.0, "G₀W₀": -5.5}, "dipole_to_add_per_unit_charge_for_the_conduction_band_in_HSE06_eV": [-1.0, -1.0, -1.0, 0.0, 0.0, 0.0]}, "states": [{"charge": -1, "net_spin_μB": 0, "structure_in_HSE06": {"point_group_within_0.04_Å": "3m", "in_words": "One C has 3 B at 1.64 Å, and lies 0.53 Å from a site of As, which in the perfect crystal has 4 neighbours at a mean 2.07 Å. One As has 1 C at 2.15 Å and 3 As at 2.46 Å, and lies 0.44 Å from a site of B, which in the perfect crystal has 4 neighbours at a mean 2.07 Å. The host's other largest moves are B by 0.33 Å, B by 0.33 Å and B by 0.33 Å.", "nearest_atoms_Å": ["As -0.62 0.62 0.62", "C 0.62 -0.62 -0.62", "B -0.58 -1.41 -1.41", "B 1.41 0.58 -1.41", "B 1.41 -1.41 0.58", "As 0.41 2.20 2.20", "As -2.20 2.20 -0.41", "As -2.20 -0.41 2.20"]}, "Bader_charges_and_volumes_in_HSE06": "C -2.00 e and 13.6 Å³; As +0.30 e and 17.8 Å³; the perfect host's As -0.20 e and 18.5 Å³; the perfect host's B +0.20 e and 8.7 Å³", "elastic_dipole_eV": {"HSE06": [0.6, 0.6, 0.6, 5.7, -5.7, -5.7], "DD-r²SCAN": [1.1, 1.1, 1.1, 5.8, -5.8, -5.8], "r²SCAN": [1.1, 1.1, 1.1, 5.5, -5.5, -5.5]}, "relaxation_volume_Å3": {"HSE06": 0.7, "DD-r²SCAN": 1.2, "r²SCAN": 1.2}, "relaxation_volume_with_the_Fermi_level_at_the_conduction_band_Å3": {"HSE06": 1.8, "DD-r²SCAN": 2.2, "r²SCAN": 2.4}, "slopes_of_the_formation_energy": {"meV_per_%_of_biaxial_strain": {"(0 0 1), (0 1 0), (1 0 0)": {"HSE06": -10, "DD-r²SCAN": -16, "r²SCAN": -17}}, "meV_per_%_of_strain_under_uniaxial_stress": {"[1 1 0], [0 1 -1], [1 0 1]": {"HSE06": 53, "DD-r²SCAN": 51, "r²SCAN": 48}, "[1 -1 0], [1 0 -1], [0 1 1]": {"HSE06": -62, "DD-r²SCAN": -67, "r²SCAN": -64}}}}], "agreement_of_the_methods": "Each of the defect's volumes and slopes has 3 methods. Of the 5 that aren't close to zero, they agree on every sign, and their range is a median 26% of the largest size.", "series_in_HSE06": {"hydrostatic_pressure": {"volume_change_%": [-1.5, 0.0, 1.5], "pressure_GPa": [2.26, 0.0, -2.11], "band_gap_eV": [1.804, 1.819, 1.834], "charge_-1": {"change_in_formation_energy_meV": [6, 0, -11], "mean_distance_from_C_to_its_3_nearest_B_Å": [1.639, 1.643, 1.646], "mean_distance_from_As_to_its_1_nearest_C_Å": [2.134, 2.153, 2.173]}}, "biaxial_strain_on_(0 0 1)_unless_another_is_named": {"strain_%": [-2.0, -1.0, 0.0, 1.0, 2.0], "stress_GPa": [-7.17, -3.45, 0.0, 3.2, 6.18], "volume_change_per_unit_strain": 1.52, "band_gap_eV": [1.547, 1.685, 1.819, 1.603, 1.396], "rise_of_the_valence_top_beyond_its_mean_slope_meV": [111, 53, 0, 99, 195], "what_spin–orbit_coupling_would_add_to_that_rise_meV": [-2, -1, 0, -33, -47], "charge_-1": {"change_in_formation_energy_meV": [-186, -71, 0, -140, -326], "mean_distance_from_C_to_its_3_nearest_B_Å": [1.64, 1.642, 1.643, 1.653, 1.665], "mean_distance_from_As_to_its_1_nearest_C_Å": [2.078, 2.114, 2.153, 2.134, 2.105]}}, "uniaxial_stress_along_[1 1 0]_unless_another_is_named": {"strain_%": [-1.0, 0.0, 1.0], "stress_GPa": [-3.36, 0.0, 3.17], "volume_change_per_unit_strain": 0.75, "band_gap_eV": [1.709, 1.819, 1.705], "rise_of_the_valence_top_beyond_its_mean_slope_meV": [70, 0, 48], "what_spin–orbit_coupling_would_add_to_that_rise_meV": [-26, 0, -14], "charge_-1": {"direction": ["[1 1 0]", null, "[1 -1 0]"], "change_in_formation_energy_meV": [-137, 0, -161], "mean_distance_from_C_to_its_3_nearest_B_Å": [1.638, 1.643, 1.65], "mean_distance_from_As_to_its_1_nearest_C_Å": [2.151, 2.153, 2.122]}}}, "run_times": ["HSE06 relaxation and search for lower states of the perfect supercell, in the DFT code (256 atoms): 41 s on one H200.", "HSE06 relaxation and search for lower states, in the DFT code (256 atoms): 74 s on one H100.", "HSE06 relaxations and searches for lower states under strain of the perfect supercell, in the DFT code, 4 runs (256 atoms): 72 to 138 s each on one H200.", "HSE06 relaxations and searches for lower states under strain, in the DFT code (256 atoms): 375 s on one H100.", "DD-r²SCAN relaxation and search for lower states of the perfect supercell, in the DFT code (256 atoms): 54 s on one H200.", "DD-r²SCAN relaxation and search for lower states, in the DFT code (256 atoms): 72 s on one H100.", "r²SCAN relaxation and search for lower states of the perfect supercell, in the DFT code (256 atoms): 276 s on 16 vCPUs (AMD EPYC).", "r²SCAN relaxation and search for lower states, in the DFT code (256 atoms): 477 s on 16 vCPUs (AMD EPYC 9755)."]}